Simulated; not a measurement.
{"material": "Pnma PtSi(101) on P2₁2₁2₁ Ag₂SiO₃(010)", "family": "metals on semiconductors and insulators", "design": {"substrate": "Ag2SiO3", "film": "PtSi", "fit": 1}, "method": "One abrupt interface between two stoichiometric slabs in vacuum, at 0 K, with the film strained to the substrate. Indices are on the axes of each space group's standard setting. Each crystal was relaxed beforehand in r²SCAN+rVV10 in VASP. The learned potential PET-MAD ranked its faces and endings, and with D3 chose the arrangement, and but for magnetic metals and some other magnets set the film's thinning and inner displacements and each slab's far face, which DFT holds as they are. r²SCAN+rVV10 in our DFT code (PAW, 480 eV, dipole correction) relaxed up to 6 Å on each side of the interface, and the same atoms of each slab alone, for up to three pairs of endings. The values are those of the pair with the highest work of separation less the cost of its two cuts, which is the potential's less what the bare slabs gain in DFT. Band edges are those of the unstrained bulk crystals in HSE06, plus any spin–orbit shift from r²SCAN in VASP, lined up by the atoms' potentials in each slab's middle, and followed to the interface along any field there.", "check_against_measurements": {"summary": "The barriers were compared with published measurements on 249 pairs, whatever face was measured and with a pair's two barriers related by its measured gap, and were 0.45 eV off for electrons and 0.53 for holes (root mean square), with the largest misses on wide gaps. Their differences between two substrates under one metal beat predicting none, though for electrons only narrowly without the gaps of over 5 eV, but those between two metals on one substrate didn't: they were 0.44 eV off against 0.38, though 70% of those measured at 0.2 eV or more had the right sign. The works were compared with those of 62 pairs, mostly from liquid drops on ceramics or glass and then raised by 28% (the median by which the solid metals' calculated surface energies exceed their liquids' measured surface tensions), and were 0.76 J/m² too high on average, most of all on nitrides, SiC and diamond, and their differences were worse than predicting none (1.04 against 0.54 J/m²). The dipole is unchecked. Where two metals' barriers were calculated to differ by 0.65 eV or more, the measured difference was typically a third of that, so a ranking of metals is the calculation's, and may not hold in real contacts. The 25 electron barriers that were calculated at 0.6 eV or less, with 1.5 eV or more for holes, were 0.5 eV too low on average. About a fifth of the library was added after this comparison: most of its magnets, ordered alloys and semimetals, every crystal of over 24 atoms, and those with Pr, Nd or a noble gas. Eleven electron barriers with those metals, seven of them Cr's, were then 0.77 eV off, or 0.43 without Cr on BN, which was 2.2 eV too low. Three more were stopped unfinished.", "properties": {"electron barrier": {"bar": "missed, with an error in a change of substrate of 0.63 eV, against a bar of 0.40 and 1.31 for predicting no change", "least_change_taken_as_resolved": "0.65 eV"}, "hole barrier": {"bar": "missed, with an error in a change of substrate of 0.80 eV, against a bar of 0.40 and 1.71 for predicting no change", "least_change_taken_as_resolved": "0.8 eV"}}, "failed": {"a barrier's change between two metals on one substrate": "an error of 0.44 eV, against a bar of 0.40 and 0.38 for predicting no change", "work of separation": "an error in a change of 1.04 J/m², against a bar of 0.45 and 0.54 for predicting no change"}}, "known_limit": "Against measurements of liquid metals on crystals with a gap, this method's works of separation did worse than predicting no change. They are those of ideal, clean faces, and can be many times the measured ones, above all on diamond, SiC and nitrides.", "warnings": ["Nothing tests how far the two crystals would react in time, or whether this interface could be grown. Other faces, endings or oxygen contents can give very different values."], "caution": "Some of these results are doubtful; see the notes after them.", "substrate": {"formula": "Ag2SiO3", "space_group": "P2_12_12_1", "lattice_lengths_A": [4.551, 6.998, 9.953], "face": "(010)", "cells_in_the_ending": 1, "outer_planes_before_relaxing": "AgO, AgSiO at 1.7 Å, O at 2.0 Å, O₂ at 3.0 Å (the cut goes through a plane of Ag₂O, and leaves it partly filled, with AgO)", "on_the_relaxed_bare_face": "each element's outermost atom lies at a depth of 0.0 Å for O, 0.3 Å for Ag and 1.5 Å for Si", "hse06_gap_eV": 2.02, "r2scan_rvv10_gap_without_spin_orbit_coupling_eV": 0.99, "spin_orbit_coupling_included": true, "bare_ionisation_energy_eV": 6.86, "bare_electron_affinity_eV": 4.84}, "film": {"formula": "PtSi", "space_group": "Pnma", "lattice_lengths_A": [5.611, 3.606, 5.932], "face": "(101)", "cells_in_the_ending": 1, "outer_planes_before_relaxing": "Pt₂Si, Si at 0.9 Å, Si at 1.7 Å, Pt₂Si at 2.5 Å", "on_the_relaxed_bare_face": "each element's outermost atom lies at a depth of 0.0 Å for Si and 0.2 Å for Pt", "note": "The lattice lengths are the unstrained crystal's, and the bare levels the strained film's.", "bare_work_function_eV": 5.08}, "fit": "3 cells of PtSi(101) on 2 of Ag₂SiO₃(010), with [1-1-1] along [100], in 90.6 Å² and 240 atoms; the film is strained by +2.1% and +0.4% in the plane and −1.0% along its normal", "values": {"electron_barrier_eV": 0.53, "hole_barrier_eV": 1.49, "work_of_separation_J_per_m2": 2.0, "shortest_distance_across_A": 1.68, "interface_dipole_eV": -0.29}, "standard_errors": {}, "definitions": {"electron_barrier_eV": "The substrate's conduction edge less the Fermi level.", "hole_barrier_eV": "The Fermi level less the substrate's valence edge.", "work_of_separation_J_per_m2": "The energy to part the interface into two relaxed slabs, with the film still strained.", "shortest_distance_across_A": "The shortest distance between an atom of the substrate and one of the film.", "interface_dipole_eV": "How far joining raises the film's levels against the substrate's, from where a common vacuum level puts them."}, "search": ["the learned potential PET-MAD, with D3's dispersion, relaxed 32 placings, and has a work of separation of 2.07 J/m² for this one", "Ag₂SiO₃ ends, before relaxing and in one cell of its face, in AgO, AgSiO at 1.7 Å, O at 2.0 Å, O₂ at 3.0 Å (the cut goes through a plane of Ag₂O, and leaves it partly filled, with AgO)", "PtSi ends, before relaxing and in one cell of its face, in Pt₂Si, Si at 0.9 Å, Si at 1.7 Å, Pt₂Si at 2.5 Å"], "other_endings": [], "bonding": "shortest distance across 1.68 Å (Si–O, the film's atom first); contacts within 1.17 times their covalent radii and 0.7 Å of both atoms' shortest: Si–O 2.2 per nm² at 1.68–1.70 Å, Pt–O 1.1 per nm² at 2.32 Å, Pt–Ag 7.7 per nm² at 2.67–2.95 Å, Si–Ag 4.4 per nm² at 2.80–2.99 Å", "structure": {"cell_A": [[-9.102, 0.0, 0.0], [-4.551, -9.953, 0.0], [0.0, 0.0, 50.4]], "symbols": "Ag O Ag Si O O O O Si Ag Ag O O Ag Ag Si O O O O Si Ag Ag O O Ag Ag Si O O O O Si Ag Ag O O Ag Ag Si O O O O Si Ag Ag O O Ag Ag Si O O O O Si Ag Ag O O Ag Ag Si O O O O Si Ag Ag O O Ag Ag Si O O O O Si Ag O Ag Ag O Ag Si O O O O Si Ag Ag O O Ag Ag Si O O O O Si Ag Ag O O Ag Ag Si O O O O Si Ag Ag O O Ag Ag Si O O O O Si Ag Ag O O Ag Ag Si O O O O Si Ag Ag O O Ag Ag Si O O O O Si Ag Ag O O Ag Ag Si O O O O Si Ag O Ag Pt Pt Si Si Si Si Pt Pt Pt Pt Si Si Si Si Pt Pt Pt Pt Si Si Si Si Pt Pt Pt Pt Si Si Si Si Pt Pt Pt Pt Si Si Si Si Pt Pt Pt Pt Si Si Si Si Pt Pt Pt Pt Si Si Si Si Pt Pt Pt Pt Si Si Si Si Pt Pt Pt Pt Si Si Si Si Pt Pt", "substrate_atoms": 168, "positions_from_the_learned_potential_A": [[-7.13, -3.15, 7.1], [-8.87, -4.25, 6.78], [-8.48, -1.19, 8.56], [-4.89, -4.35, 8.26], [-5.55, -2.85, 8.6], [-6.04, -5.49, 8.47], [-8.32, -4.62, 9.45], [-7.78, -7.22, 9.6], [-7.12, -5.75, 9.68], [-6.43, -8.8, 9.81], [-6.78, -2.46, 10.31], [-4.96, -0.28, 10.32], [-6.47, -5.46, 11.14], [-4.65, -7.17, 11.35], [-4.98, -3.99, 11.72], [-8.88, -0.62, 11.76], [-8.24, -2.11, 11.86], [-7.73, -9.45, 12.11], [-5.45, -0.51, 12.95], [-5.9, -7.85, 13.2], [-6.6, -9.32, 13.29], [-7.27, -6.15, 13.35], [-6.92, -2.77, 13.61], [-8.69, -4.61, 13.81], [-7.24, -9.59, 14.73], [-9.0, -7.75, 14.94], [-8.66, -1.17, 15.2], [-4.78, -4.35, 15.26], [-5.48, -2.88, 15.35], [-5.93, -5.49, 15.59], [-8.2, -4.46, 16.45], [-7.75, -7.08, 16.7], [-7.06, -5.61, 16.79], [-6.38, -8.78, 16.84], [-6.73, -2.2, 17.11], [-4.97, -0.36, 17.31], [-6.41, -5.34, 18.23], [-4.65, -7.18, 18.44], [-5.0, -3.81, 18.7], [-8.87, -0.63, 18.76], [-8.17, -2.1, 18.84], [-7.73, -9.44, 19.09], [-5.45, -0.51, 19.95], [-5.9, -7.85, 20.2], [-6.6, -9.32, 20.29], [-7.27, -6.15, 20.34], [-6.92, -2.77, 20.61], [-8.69, -4.61, 20.81], [-7.24, -9.59, 21.73], [-9.0, -7.75, 21.93], [-8.66, -1.17, 22.2], [-4.78, -4.35, 22.26], [-5.48, -2.88, 22.34], [-5.93, -5.49, 22.59], [-8.2, -4.46, 23.45], [-7.75, -7.08, 23.7], [-7.06, -5.61, 23.79], [-6.38, -8.78, 23.84], [-6.73, -2.2, 24.11], [-4.97, -0.36, 24.31], [-6.41, -5.34, 25.23], [-4.65, -7.18, 25.43], [-5.0, -3.81, 25.7], [-8.87, -0.63, 25.75], [-8.17, -2.1, 25.84], [-7.71, -9.43, 26.04], [-5.44, -0.48, 26.94], [-5.92, -7.89, 27.26], [-6.61, -9.36, 27.26], [-7.27, -6.04, 27.31], [-6.95, -2.65, 27.74], [-8.65, -4.41, 27.84], [-7.32, -9.77, 28.63], [-9.14, -7.58, 28.74], [-8.88, -0.78, 29.59], [-4.81, -4.2, 29.36], [-5.57, -2.79, 29.56], [-5.89, -5.43, 29.56], [-8.25, -4.57, 30.46], [-7.72, -7.22, 30.22], [-7.15, -5.77, 30.53], [-1.43, -1.94, 31.6], [-6.62, -5.72, 32.1], [-4.17, -8.85, 31.78], [-2.57, -3.15, 7.1], [-4.32, -4.25, 6.78], [-3.93, -1.19, 8.56], [-9.44, -4.35, 8.26], [-10.1, -2.85, 8.6], [-10.59, -5.49, 8.47], [-3.77, -4.62, 9.45], [-12.33, -7.22, 9.6], [-11.67, -5.75, 9.68], [-10.98, -8.8, 9.81], [-2.23, -2.46, 10.31], [-0.41, -0.28, 10.32], [-11.02, -5.46, 11.14], [-9.21, -7.17, 11.35], [-9.53, -3.99, 11.72], [-4.33, -0.62, 11.76], [-3.69, -2.11, 11.86], [-12.28, -9.45, 12.11], [-0.9, -0.51, 12.95], [-10.45, -7.85, 13.2], [-11.15, -9.32, 13.29], [-11.82, -6.15, 13.35], [-2.37, -2.77, 13.61], [-4.14, -4.61, 13.81], [-11.79, -9.59, 14.73], [-4.45, -7.75, 14.94], [-4.1, -1.17, 15.2], [-9.33, -4.35, 15.26], [-10.03, -2.88, 15.35], [-10.48, -5.49, 15.59], [-3.65, -4.46, 16.45], [-12.31, -7.08, 16.7], [-11.61, -5.61, 16.79], [-10.93, -8.78, 16.84], [-2.18, -2.2, 17.11], [-0.41, -0.36, 17.31], [-10.96, -5.34, 18.23], [-9.2, -7.18, 18.44], [-9.55, -3.81, 18.7], [-4.32, -0.63, 18.76], [-3.62, -2.1, 18.84], [-12.28, -9.44, 19.09], [-0.9, -0.51, 19.95], [-10.45, -7.85, 20.2], [-11.15, -9.32, 20.29], [-11.82, -6.15, 20.34], [-2.37, -2.77, 20.61], [-4.14, -4.61, 20.81], [-11.79, -9.59, 21.73], [-4.45, -7.75, 21.93], [-4.1, -1.17, 22.2], [-9.33, -4.35, 22.26], [-10.03, -2.88, 22.34], [-10.48, -5.49, 22.59], [-3.65, -4.46, 23.45], [-12.31, -7.08, 23.7], [-11.61, -5.61, 23.79], [-10.93, -8.78, 23.84], [-2.18, -2.2, 24.11], [-0.41, -0.36, 24.31], [-10.96, -5.34, 25.23], [-9.2, -7.18, 25.43], [-9.55, -3.81, 25.7], [-4.32, -0.63, 25.75], [-3.62, -2.1, 25.84], [-12.31, -9.44, 26.13], [-0.9, -0.54, 26.95], [-10.56, -7.82, 27.16], [-11.16, -9.32, 27.3], [-2.83, -6.04, 27.32], [-2.34, -2.73, 27.69], [-4.11, -4.39, 27.92], [-11.7, -9.66, 28.77], [-4.52, -7.68, 28.97], [-4.2, -1.21, 29.33], [-9.33, -4.22, 29.28], [-9.97, -2.75, 29.52], [-10.56, -5.31, 29.44], [-3.71, -4.43, 30.57], [-12.19, -7.08, 30.53], [-11.65, -5.58, 30.64], [-10.52, -9.27, 30.66], [-10.82, -5.27, 32.03], [-6.73, -9.28, 30.68], [-7.63, -9.38, 43.53], [-12.09, -9.4, 43.5], [-8.31, -7.06, 43.62], [-5.19, -8.44, 42.99], [-8.57, -0.98, 42.1], [-8.42, -9.01, 41.39], [-1.6, -0.05, 41.18], [-9.1, -6.7, 41.14], [-8.47, -1.0, 39.67], [-6.91, -7.64, 39.61], [-4.67, -8.62, 39.5], [-9.11, -6.68, 38.79], [-7.95, -9.18, 38.04], [-0.28, -0.59, 37.37], [-10.14, -8.17, 37.2], [-5.57, -8.21, 37.18], [-7.94, -9.28, 35.73], [-12.44, -9.21, 35.69], [-8.7, -6.96, 35.48], [-5.58, -8.24, 34.79], [-8.8, -0.76, 33.82], [-8.71, -8.98, 32.64], [-6.53, -9.77, 33.29], [-9.57, -6.95, 33.34], [-4.59, -2.74, 43.53], [-9.06, -2.77, 43.5], [-5.28, -0.42, 43.62], [-2.16, -1.8, 42.99], [-10.09, -4.3, 42.1], [-5.38, -2.38, 41.39], [-3.11, -3.37, 41.18], [-6.06, -0.07, 41.14], [-9.99, -4.32, 39.67], [-3.87, -1.01, 39.61], [-1.64, -1.99, 39.5], [-6.07, -0.04, 38.79], [-4.91, -2.55, 38.04], [-10.88, -3.95, 37.3], [-7.08, -1.54, 37.25], [-2.62, -1.68, 37.23], [-5.06, -2.67, 35.66], [-9.47, -2.4, 35.81], [-5.61, -0.29, 35.46], [-2.46, -1.56, 34.8], [-10.55, -4.2, 33.31], [-5.98, -2.1, 33.28], [-3.56, -2.94, 33.3], [-10.94, -9.63, 33.31], [-6.11, -6.06, 43.53], [-10.57, -6.08, 43.5], [-6.79, -3.74, 43.62], [-3.68, -5.12, 42.99], [-11.61, -7.62, 42.1], [-6.9, -5.69, 41.39], [-4.63, -6.68, 41.18], [-7.58, -3.38, 41.14], [-11.5, -7.64, 39.67], [-5.39, -4.33, 39.61], [-3.16, -5.31, 39.5], [-7.59, -3.36, 38.79], [-6.43, -5.86, 38.04], [-12.38, -7.25, 37.34], [-8.62, -4.88, 37.21], [-4.06, -4.98, 37.14], [-6.54, -5.87, 35.57], [-10.91, -5.69, 35.5], [-7.3, -3.53, 35.42], [-3.97, -4.81, 34.68], [-11.94, -7.45, 34.06], [-7.68, -5.46, 33.38], [-4.83, -6.55, 33.36], [-8.3, -3.14, 33.34]], "relaxed_positions_A": [[-7.13, -3.15, 7.1], [-8.87, -4.25, 6.78], [-8.48, -1.19, 8.56], [-4.89, -4.35, 8.26], [-5.55, -2.85, 8.6], [-6.04, -5.49, 8.47], [-8.32, -4.62, 9.45], [-7.78, -7.22, 9.6], [-7.12, -5.75, 9.68], [-6.43, -8.8, 9.81], [-6.78, -2.46, 10.31], [-4.96, -0.28, 10.32], [-6.47, -5.46, 11.14], [-4.65, -7.17, 11.35], [-4.98, -3.99, 11.72], [-8.88, -0.62, 11.76], [-8.24, -2.11, 11.86], [-7.73, -9.45, 12.11], [-5.45, -0.51, 12.95], [-5.9, -7.85, 13.2], [-6.6, -9.32, 13.29], [-7.27, -6.15, 13.35], [-6.92, -2.77, 13.61], [-8.69, -4.61, 13.81], [-7.24, -9.59, 14.73], [-9.0, -7.75, 14.94], [-8.66, -1.17, 15.2], [-4.78, -4.35, 15.26], [-5.48, -2.88, 15.35], [-5.93, -5.49, 15.59], [-8.2, -4.46, 16.45], [-7.75, -7.08, 16.7], [-7.06, -5.61, 16.79], [-6.38, -8.78, 16.84], [-6.73, -2.2, 17.11], [-4.97, -0.36, 17.31], [-6.41, -5.34, 18.23], [-4.65, -7.18, 18.44], [-5.0, -3.81, 18.7], [-8.87, -0.63, 18.76], [-8.17, -2.1, 18.84], [-7.73, -9.44, 19.09], [-5.45, -0.51, 19.95], [-5.9, -7.85, 20.2], [-6.6, -9.32, 20.29], [-7.27, -6.15, 20.34], [-6.92, -2.77, 20.61], [-8.69, -4.61, 20.81], [-7.24, -9.59, 21.73], [-9.0, -7.75, 21.93], [-8.66, -1.17, 22.2], [-4.78, -4.35, 22.26], [-5.48, -2.88, 22.34], [-5.93, -5.49, 22.59], [-8.2, -4.46, 23.45], [-7.75, -7.08, 23.7], [-7.06, -5.61, 23.79], [-6.38, -8.78, 23.84], [-6.73, -2.2, 24.11], [-4.97, -0.36, 24.31], [-6.41, -5.34, 25.23], [-4.65, -7.18, 25.43], [-5.0, -3.81, 25.7], [-8.87, -0.63, 25.75], [-8.17, -2.1, 25.84], [-7.72, -9.43, 26.04], [-5.44, -0.48, 26.94], [-5.91, -7.87, 27.25], [-6.6, -9.34, 27.25], [-7.27, -6.04, 27.28], [-6.94, -2.64, 27.74], [-8.62, -4.4, 27.8], [-7.32, -9.71, 28.63], [-9.13, -7.58, 28.71], [-8.89, -0.75, 29.65], [-4.77, -4.2, 29.32], [-5.52, -2.79, 29.49], [-5.86, -5.43, 29.53], [-8.2, -4.54, 30.41], [-7.72, -7.19, 30.18], [-7.12, -5.75, 30.49], [-1.69, -1.92, 31.47], [-6.6, -5.73, 32.07], [-4.17, -8.83, 31.8], [-2.57, -3.15, 7.1], [-4.32, -4.25, 6.78], [-3.93, -1.19, 8.56], [-9.44, -4.35, 8.26], [-10.1, -2.85, 8.6], [-10.59, -5.49, 8.47], [-3.77, -4.62, 9.45], [-12.33, -7.22, 9.6], [-11.67, -5.75, 9.68], [-10.98, -8.8, 9.81], [-2.23, -2.46, 10.31], [-0.41, -0.28, 10.32], [-11.02, -5.46, 11.14], [-9.21, -7.17, 11.35], [-9.53, -3.99, 11.72], [-4.33, -0.62, 11.76], [-3.69, -2.11, 11.86], [-12.28, -9.45, 12.11], [-0.9, -0.51, 12.95], [-10.45, -7.85, 13.2], [-11.15, -9.32, 13.29], [-11.82, -6.15, 13.35], [-2.37, -2.77, 13.61], [-4.14, -4.61, 13.81], [-11.79, -9.59, 14.73], [-4.45, -7.75, 14.94], [-4.1, -1.17, 15.2], [-9.33, -4.35, 15.26], [-10.03, -2.88, 15.35], [-10.48, -5.49, 15.59], [-3.65, -4.46, 16.45], [-12.31, -7.08, 16.7], [-11.61, -5.61, 16.79], [-10.93, -8.78, 16.84], [-2.18, -2.2, 17.11], [-0.41, -0.36, 17.31], [-10.96, -5.34, 18.23], [-9.2, -7.18, 18.44], [-9.55, -3.81, 18.7], [-4.32, -0.63, 18.76], [-3.62, -2.1, 18.84], [-12.28, -9.44, 19.09], [-0.9, -0.51, 19.95], [-10.45, -7.85, 20.2], [-11.15, -9.32, 20.29], [-11.82, -6.15, 20.34], [-2.37, -2.77, 20.61], [-4.14, -4.61, 20.81], [-11.79, -9.59, 21.73], [-4.45, -7.75, 21.93], [-4.1, -1.17, 22.2], [-9.33, -4.35, 22.26], [-10.03, -2.88, 22.34], [-10.48, -5.49, 22.59], [-3.65, -4.46, 23.45], [-12.31, -7.08, 23.7], [-11.61, -5.61, 23.79], [-10.93, -8.78, 23.84], [-2.18, -2.2, 24.11], [-0.41, -0.36, 24.31], [-10.96, -5.34, 25.23], [-9.2, -7.18, 25.43], [-9.55, -3.81, 25.7], [-4.32, -0.63, 25.75], [-3.62, -2.1, 25.84], [-12.3, -9.44, 26.13], [-0.91, -0.53, 26.95], [-10.56, -7.83, 27.15], [-11.16, -9.33, 27.3], [-2.81, -6.05, 27.31], [-2.34, -2.71, 27.68], [-4.08, -4.41, 27.87], [-11.7, -9.66, 28.77], [-4.49, -7.7, 28.97], [-4.18, -1.17, 29.34], [-9.3, -4.2, 29.24], [-9.96, -2.74, 29.47], [-10.51, -5.32, 29.42], [-3.66, -4.44, 30.51], [-12.12, -7.1, 30.5], [-11.6, -5.59, 30.61], [-10.51, -9.15, 30.66], [-10.79, -5.26, 32.01], [-6.68, -9.19, 30.67], [-7.57, -9.39, 43.52], [-12.03, -9.41, 43.48], [-8.25, -7.07, 43.6], [-5.13, -8.45, 42.97], [-8.51, -0.99, 42.08], [-8.36, -9.02, 41.38], [-1.53, -0.06, 41.16], [-9.04, -6.72, 41.13], [-8.41, -1.01, 39.65], [-6.85, -7.66, 39.59], [-4.61, -8.64, 39.48], [-9.05, -6.69, 38.77], [-7.89, -9.19, 38.02], [-0.24, -0.61, 37.36], [-10.11, -8.18, 37.2], [-5.56, -8.26, 37.16], [-7.97, -9.3, 35.7], [-12.42, -9.22, 35.67], [-8.73, -7.0, 35.4], [-5.59, -8.23, 34.77], [-8.88, -0.76, 33.87], [-8.73, -8.99, 32.85], [-6.54, -9.79, 33.27], [-9.62, -6.93, 33.28], [-4.53, -2.76, 43.52], [-9.0, -2.78, 43.48], [-5.22, -0.44, 43.6], [-2.1, -1.82, 42.97], [-10.03, -4.31, 42.08], [-5.32, -2.39, 41.38], [-3.05, -3.38, 41.16], [-6.0, -0.08, 41.13], [-9.93, -4.33, 39.65], [-3.81, -1.02, 39.59], [-1.58, -2.0, 39.48], [-6.01, -0.06, 38.77], [-4.85, -2.56, 38.02], [-10.86, -3.96, 37.3], [-7.05, -1.56, 37.24], [-2.57, -1.67, 37.21], [-5.04, -2.67, 35.66], [-9.42, -2.43, 35.77], [-5.62, -0.31, 35.44], [-2.44, -1.57, 34.8], [-10.55, -4.14, 33.27], [-5.97, -2.13, 33.25], [-3.55, -2.94, 33.32], [-10.97, -9.69, 33.29], [-6.05, -6.07, 43.52], [-10.51, -6.1, 43.48], [-6.73, -3.75, 43.6], [-3.62, -5.14, 42.97], [-11.55, -7.63, 42.08], [-6.84, -5.71, 41.38], [-4.57, -6.7, 41.16], [-7.52, -3.4, 41.13], [-11.44, -7.65, 39.65], [-5.33, -4.34, 39.59], [-3.1, -5.32, 39.48], [-7.53, -3.37, 38.77], [-6.37, -5.88, 38.02], [-12.36, -7.26, 37.32], [-8.59, -4.85, 37.22], [-4.05, -4.99, 37.12], [-6.6, -5.92, 35.57], [-10.88, -5.74, 35.52], [-7.24, -3.57, 35.42], [-3.94, -4.84, 34.66], [-11.95, -7.46, 34.04], [-7.69, -5.47, 33.31], [-4.84, -6.55, 33.34], [-8.25, -3.16, 33.36]], "largest_force_eV_per_A": 0.061}, "notes_on_the_results": {"warnings": ["Ag₂SiO₃'s bare levels, and so the dipole, are those of its partly filled plane, and may be far from a real surface's. So may the line-up, where the crystals hardly bond.", "The joined cell has rearranged, moving an atom of Ag in Ag₂SiO₃ by 3.7 Å, and another search could end elsewhere.", "The crystals have begun to react or mix, and the values include that. These atoms have lost at least half of their shortest bonds to their own crystal, and are bonded to the other: 1 Ag of Ag₂SiO₃ (from O to Pt) and 1 Ag of Ag₂SiO₃ (from O to Si)."]}, "run_times": ["structure search with the learned potential PET-MAD and D3 (240 atoms): 651 s on 16 vCPUs (AMD EPYC).", "r²SCAN+rVV10 potentials and edges of a bulk crystal in our DFT code (24 atoms): 16 s on 16 vCPUs (AMD EPYC).", "HSE06 band edges of a bulk crystal in our DFT code (24 atoms): 9 s on 60 vCPUs (AMD EPYC).", "r²SCAN+rVV10 relaxation of a slab in our DFT code, 3 runs (72 to 240 atoms): 102 to 1,554 s each on 16 vCPUs (Intel Xeon).", "r²SCAN+rVV10 single point of a slab in our DFT code (240 atoms): 480 s on 60 vCPUs (Intel Xeon).", "r²SCAN+rVV10 single point of a slab in our DFT code, 2 runs (72 to 168 atoms): 84 to 799 s each on 16 vCPUs (Intel Xeon)."]}